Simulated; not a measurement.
{"series": "Local modes of C_N–H_i(0) across hosts", "what_changes": "the host", "about": "These values are gathered from the members' own records, and the series may have further members that aren't given here. A pair of members is compared in the methods that have both. The methods disagree on it if two put it in opposite orders, each by more than any stated margin, and it's otherwise too close to tell if one is within that margin. Signs are counted likewise. A percentage is null where the mean size is within the margin. Agreement between methods doesn't show that they're right.", "quantities": [{"quantity": "the harmonic wavenumber of the highest local vibrational mode of the defect's light atoms and their neighbours, in cm⁻¹", "methods_and_checks": ["Plane-wave PAW DFT in VASP, by finite displacements, in cells of 64 to 224 sites. Each method relaxes the defect itself, on one fixed lattice. A mode counts as local only outside the host's phonon bands, so a defect with none may still vibrate faster than one whose mode lies in a gap between them. Another method's value is for the mode that is highest in r²SCAN, though it may not be that method's own highest. It's r²SCAN's value times their ratio, which may be from a smaller cell or fewer k-points. A small v is a vacancy. For modes of H, r²SCAN passed a check against 43 measured lines, mostly stretches, in Si, Ge, III–V and II–VI compounds and oxides. Taking the anharmonic fundamental where one is given, it was 3.3% off on average and 12% at worst, and its changes between defects in one host were 15% off, with the right sign in all 61 that were over 3%. Ten of those stretches have only a harmonic value, which was 5% too high on average. With the same anharmonic shifts, HSE06 was about 4% off (mostly too high), PBEsol 6% (mostly too low) and RPBE 3%."], "members": [{"member": "bulk hexagonal BN", "note": "In r²SCAN it lies 92% above the host's phonon bands. The light atom with the largest share is H (94%), which is nearest to C at 1.11 Å.", "r²SCAN": 2965.0, "HSE06": 2989.0, "PBEsol": 2854.0, "RPBE": 2928.0}, {"member": "cubic BN", "note": "In r²SCAN it lies 146% above the host's phonon bands. The light atom with the largest share is H (92%), which is nearest to C at 1.07 Å and B at 1.40 Å.", "r²SCAN": 3232.0, "HSE06": 3225.0, "PBEsol": 3010.0, "RPBE": 3103.0}, {"member": "orthorhombic Si₂N₂O", "note": "In r²SCAN it lies 146% above the host's phonon bands. The light atom with the largest share is H (93%), which is nearest to C at 1.10 Å.", "r²SCAN": 2976.0, "HSE06": 3011.0, "PBEsol": 2902.0, "RPBE": 2967.0}, {"member": "wurtzite AlN", "note": "In r²SCAN it lies 241% above the host's phonon bands. The light atom with the largest share is H (92%), which is nearest to C at 1.09 Å.", "r²SCAN": 3066.0, "HSE06": 3062.0, "PBEsol": 2914.0, "RPBE": 2968.0}, {"member": "β-Si₃N₄", "note": "In r²SCAN it lies 161% above the host's phonon bands. The light atom with the largest share is H (93%), which is nearest to C at 1.11 Å.", "r²SCAN": 2929.0, "HSE06": 2965.0, "PBEsol": 2850.0, "RPBE": 2905.0}], "agreement": {"margin": 10.0, "all methods": {"on_each_member's_sign": {"agree": 5, "disagree": 0}, "on_each_pair's_order": {"agree": 8, "disagree": 0, "too_close_to_tell": 2}}, "HSE06 against r²SCAN": {"on_each_member's_sign": {"agree": 5, "disagree": 0}, "on_each_pair's_order": {"agree": 10, "disagree": 0}, "mean_difference": 16.8, "mean_absolute_difference_as_percent_of_the_mean_size": 0.7, "mean_absolute_difference_in_changes_between_members_as_percent_of_their_mean_size": 17.7}, "PBEsol against r²SCAN": {"on_each_member's_sign": {"agree": 5, "disagree": 0}, "on_each_pair's_order": {"agree": 9, "disagree": 0, "too_close_to_tell": 1}, "mean_difference": -128.0, "mean_absolute_difference_as_percent_of_the_mean_size": 4.2, "mean_absolute_difference_in_changes_between_members_as_percent_of_their_mean_size": 52.2}, "RPBE against r²SCAN": {"on_each_member's_sign": {"agree": 5, "disagree": 0}, "on_each_pair's_order": {"agree": 9, "disagree": 0, "too_close_to_tell": 1}, "mean_difference": -59.4, "mean_absolute_difference_as_percent_of_the_mean_size": 2.0, "mean_absolute_difference_in_changes_between_members_as_percent_of_their_mean_size": 44.4}}}]}